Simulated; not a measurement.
{"formula": "HfNiCu", "space_group": "Cmcm", "property": "Bader charges", "method": {"name": "r²SCAN, with Bader's analysis of the density", "program": "our DFT code", "known_error": "In our tests on over 100 crystals, our DFT code's and VASP's mean charges of an element differed by 0.01 e in the median, and by about 0.3 e at most, in perchlorates, where our DFT code's match a calculation with all the electrons."}, "notes": ["A Bader charge is not an oxidation state: in a salt it's usually smaller, and in an alloy it also counts how the atoms share the space.", "Our own script averages the atoms' charges, and gives any maximum of the density on a bond between two like atoms of a non-metal or metalloid to those atoms.", "Electrons between the atoms, as in an electride, count as an atom's unless the density has a maximum there.", "The values leave out spin–orbit coupling."], "values": {"mean_charges_e": {"Hf": 1.58, "Ni": -1.15, "Cu": -0.43}, "mean_basin_volumes_Å3": {"Hf": 13.8, "Ni": 15.7, "Cu": 13.6}}, "structure": {"cell": {"a": 3.991, "b": 8.714, "c": 4.961}, "sites": [["Hf", "4c", 0, 0.2963, 0.25], ["Ni", "4c", 0, 0.5984, 0.25], ["Cu", "4a", 0, 0, 0]], "relaxed_in": "r²SCAN", "starting_structure": "a guess, made by putting other elements into another crystal's structure, and relaxing or resizing it with learned potentials"}, "ground_state": {"method": "r²SCAN", "program": "our DFT code", "energy_above_hull_meV_per_atom": 0, "magnetic_order": "none"}, "run_times": {"this_property": ["Our DFT code, r²SCAN single point with Bader charges (6 atoms, 1,120 k-points): 39 s on 4 vCPUs (AMD EPYC)."]}}